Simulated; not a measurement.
{"film": "amorphous In–Ga–Zn oxide (In:Ga:Zn = 3:1:1)", "defect": "one added O", "series": "Added O atoms in amorphous In–Ga–Zn oxide (In:Ga:Zn = 3:1:1), from site to site", "method": "Plane-wave PAW DFT in our DFT code, at the one k-point (¼, ¼, ¼) and at the film's own fixed lattice. r²SCAN found the structures, with the middle of a smooth cutoff at 330 eV in the searches and then at 540 eV. HSE06, DD-PBE0 and HISS are single points at those structures, at 510 eV. DD-PBE0 has 1/ε∞ = 0.26 of exact exchange, by the film's calculated ε∞, and HISS is a double range-separated hybrid. An even number of electrons was relaxed without spin, and then tested for a lower magnetic state in r²SCAN, but in the hybrids only at a peroxide's saddles with a narrow gap. \"HSE06, relaxed\" is no single point, but has each structure converged again in HSE06. At each charge DFT relaxed starting structures about the site. Where a first round of those gave a form of the wanted sort, with an even number of electrons, a learned potential proposed more. The lowest form of that sort was taken, which needn't be the lowest in the cell. Where hops were searched, it then settled, step by step, into any lower minimum that it reaches with its charge kept, either over less than 0.2 eV or, if that minimum is no hop away, by a way no higher than its lowest hop. The film wasn't annealed about it. At −2 the added O is an oxide ion like the rest, and is taken to be the one that is left over when all O are matched to the perfect film's sites by the least movement. At 0 two O are bonded, as a peroxide. The first starts lay within about 3.5 Å of the chosen O, and were followed wherever they relaxed to. The charge −1, which has one hole within 4.2 Å of the added O, was searched from their forms. A single hole counts as trapped if two atoms have at least 0.45 of its spin in r²SCAN, by Hirshfeld's moments. r²SCAN tends to spread a hole, and to distort the film too little about it. It may find none where a hybrid would, and the hybrids' single points may bind one too weakly. That, or a missed form, would make the correlation energy U too low. So a hole was also relaxed in HSE06 directly, with the metals pushed back from one O near the defect, and the spin set there. It began from r²SCAN's lowest minimum, or from the form with no hole, and r²SCAN's starts may include its result. In \"HSE06, relaxed\", levels and comparisons between sites take the lower of the two forms, unless that hole went over 4.2 Å away. Where it's over 0.1 eV the lower, those comparisons leave out the other methods' values that involve this charge, as a film's means always do. They leave out those values in every method where HSE06's hole didn't stay at the defect, and r²SCAN's lies over 0.2 eV above one that spread or went elsewhere. A hop moves the defect by over 1.5 Å, or changes which anions are bonded to each other. It keeps its charge all the way, and in r²SCAN has a barrier back of at least 0.15 eV. Ways on which the charge leaves for a band weren't aimed at, and don't count. An oxide ion often moves by pushing on the next, so any O within 3 Å of it may make that move. But where the spare's own place moves no more than 1.5 Å, it's called a rearrangement, and isn't ranked among the ion's hops. A peroxide's paths were searched without spin, so a lower one on which its two holes part would be missed. A hop's barrier is r²SCAN's highest saddle over the start, with no zero-point energy or correction for images. Where it has several, those within 0.1 eV of that one were tested too, and some lower ones, as where its prefactor is large. So was every saddle at which a peroxide's bond is over 1.6 Å long, or shared with a third O, as the hybrids raise those. Its rate adds the waiting time over any of them that lengthens the wait by a quarter or more in some method. An untested one may still be the slowest. A rate is along that one way, and counts no time in any minimum but the start. A hop's end may fall further. A single hop may be undone, so these aren't the activation energies of diffusion. Climbing-image nudged elastic bands (NEBs) ran towards the likeliest neighbouring minima. A saddle was sought at each hump, and any that converged was relaxed down both sides, until saddles, or NEBs with no hump, joined the two ends, or a few rounds had run. The lowest hops found are given, with each sort of end in turn. Rates are from harmonic transition-state theory with quantum modes and no thermal expansion, times Skodje and Truhlar's tunnelling factor for a parabolic barrier. A prefactor is one saddle's rate divided by exp(−barrier/kT), so it includes the zero-point energy, which the barrier leaves out. Every method's rate has r²SCAN's prefactor, in which any other mode within 15 cm⁻¹ of zero counts as 15. The modes are the whole cell's, at the lower cutoff. Structures and charges are r²SCAN's. A way that was still unjoined after a few rounds of NEBs was dropped, unless those put it under every joined hop, in which case more were run. In, Ga and Zn count as bonded to O, F or N within 2.65, 2.35 and 2.5 Å, and to Cl within 0.35 more. Two anions are bonded within 2.1 Å, or 2.3 with Cl. A metal's count of O leaves out an added O₂. Its bond to O is broken or made if it passes that length by 0.15 Å on both sides.", "film's_making": "The film is modelled by 8 cubic, periodic and stoichiometric cells of 168 atoms, with no surface and no hydrogen of their own. A learned potential cooled each from a melt, at 10 K/ps from 1,900 to 700 K, at no pressure. r²SCAN relaxed the cells to zero pressure, though a cube keeps a shear stress of about 1 GPa, and aged them: it put a vacancy (neutral, and +2) or a proton at each O, or a hydride beside each metal atom, relaxed, undid that and relaxed again, and kept any form that was over 0.04 eV lower with no O–O or metal–metal bond. A wider search can still find lower ones. A sputtered or ALD film isn't made so, and its structure may differ.", "known_errors": "At 14 sites of seven such defects in two compositions, r²SCAN's search was repeated with about twice the starts and paths. Two, of F and Cl in an O's place, found lower starts and hadn't ended. Of the others' 14 lowest barriers, eight stayed within 0.05 eV, and six fell, by 3 to 23%, so a lower hop is often missed. Converged again in cells four times as large, in r²SCAN at the lower cutoff, 13 barriers moved by 0.06 eV (root mean square; 4% of their mean), and one of them by about 20%. Another, which moves 26 atoms, didn't converge there. At the same structures, 94 r²SCAN barriers, none of them O₂'s, differed in VASP by 0.05 eV (root mean square; 4% of their mean), and the oxide ion's by 9%. Against the RPA at the same structures, 131 barriers of F, Cl, N₂ and the oxide ion differed by 8% in r²SCAN, 4% in HSE06, 5% in DD-PBE0 and 14% in HISS (root mean squares, over their mean of 1.3 eV). But 31 of a peroxide were on average 5% under the RPA's in r²SCAN, and 28% over it in HSE06, 33% in DD-PBE0 and 55% in HISS. These defects' prefactors weren't tested, and nor was the harmonic approximation.", "lab_check": "We know of no measured barrier or rate that is surely this defect's, so these values are unchecked.", "cell": {"atoms": "In42 Ga14 Zn14 O98", "side_Å": 13.01, "film's_density_g/cm³": 6.27}, "site": "cell 1, site 95, an O that was chosen at random, apart from its cell's others", "charges": [{"charge": "−2", "start": {"it_is": "an oxide ion", "its_anions": [{"atom": "O", "its_metals_(and_how_many_O_each_has)": "In at 2.03 Å (5 O), In at 2.13 Å (6 O), In at 2.20 Å (6 O)", "Bader_charge_e": -1.28}]}, "other_charges'_lowest_forms,_with_electrons_at_the_conduction_edge": {"0": {"away_Å": 5.9, "over_this_start,_with_that_move_but_no_barrier_eV": {"r²SCAN": 1.37, "HSE06": 1.7, "DD-PBE0": 2.4, "HISS": 2.64, "HSE06, relaxed": 1.76}}, "−1": {"away_Å": 0.1, "over_this_start,_with_that_move_but_no_barrier_eV": {"r²SCAN": 0.81, "HSE06": 1.17, "DD-PBE0": 1.51, "HISS": 1.6, "HSE06, relaxed": 1.19}}}, "search": "22 relaxations at neighbouring places, 20 NEBs and 20 saddles, some of which may be the same", "hops": [{"hop": "the spare oxide ion moves on", "the_spare's_place_moves,_whichever_O_takes_it,_by_Å": 4.18, "saddles_on_the_way": 3, "film's_change": {"furthest_move": "O by 2.40 Å", "move_over_0.5_Å": "9 O and 1 Zn", "bonds_broken": "4 In–O, 1 Ga–O and 1 Zn–O", "bonds_made": "4 In–O and 3 Zn–O"}, "saddle": {"its_unstable_mode_moves_most": "O", "moving_O's_metals": "In at 2.03 Å (5 O), In at 2.26 Å (6 O), In at 2.46 Å (6 O)", "atoms_within_3.5_Å_of_the_moving_O_xyz": "O 0.00 0.00 0.00; In -1.31 -1.41 0.65; In -1.70 1.40 -0.50; In 1.61 -1.54 -1.04; O 0.27 -2.74 0.00; O -0.79 2.44 1.07; Zn 0.41 1.60 2.24; O -0.12 2.64 -1.52; O 1.37 -0.16 -2.72; O -1.94 0.67 -2.42; O -3.10 0.22 0.69; Ga 1.06 1.70 -2.50; O 1.92 2.31 1.31; O 3.28 -0.29 -0.51", "imaginary_wavenumber_cm⁻¹": 75}, "end": {"it_is": "an oxide ion", "its_anions": [{"atom": "O", "its_metals_(and_how_many_O_each_has)": "Zn at 1.92 Å (4 O), Zn at 2.00 Å (5 O), In at 2.01 Å (6 O), In at 2.16 Å (6 O)", "Bader_charge_e": -1.29}]}, "end_over_the_start_eV": {"r²SCAN": 0.72, "HSE06": 0.8, "DD-PBE0": 0.81, "HISS": 0.91, "HSE06, relaxed": 0.78}, "barrier_eV": {"r²SCAN": 1.22, "HSE06": 1.35, "DD-PBE0": 1.36, "HISS": 1.55, "HSE06, relaxed": 1.33}, "barrier's_range_across_methods": {"eV": 0.33, "percent_of_their_mean": 24}, "zero-point_change_eV": -0.04, "rates": {"100 °C": {"prefactor_THz": 48.0, "log10_of_the_rate_per_second": {"r²SCAN": -2.7, "HSE06": -4.6, "DD-PBE0": -4.7, "HISS": -7.2, "HSE06, relaxed": -4.3}, "range_in_decades": 4.5}, "250 °C": {"prefactor_THz": 44.0, "log10_of_the_rate_per_second": {"r²SCAN": 1.9, "HSE06": 0.6, "DD-PBE0": 0.5, "HISS": -1.3, "HSE06, relaxed": 0.8}, "range_in_decades": 3.2}, "400 °C": {"prefactor_THz": 42.0, "log10_of_the_rate_per_second": {"r²SCAN": 4.5, "HSE06": 3.5, "DD-PBE0": 3.4, "HISS": 2.0, "HSE06, relaxed": 3.7}, "range_in_decades": 2.5}}}, {"hop": "the spare oxide ion moves on", "the_spare's_place_moves,_whichever_O_takes_it,_by_Å": 3.5, "saddles_on_the_way": 2, "film's_change": {"furthest_move": "O by 3.50 Å", "move_over_0.5_Å": "6 O, 1 Zn and 1 In", "bonds_broken": "5 In–O and 2 Zn–O", "bonds_made": "4 In–O and 4 Zn–O"}, "saddle": {"its_unstable_mode_moves_most": "O", "moving_O's_metals": "Zn at 2.07 Å (6 O), Zn at 2.08 Å (5 O), In at 2.13 Å (5 O), In at 2.49 Å (6 O), In at 2.53 Å (6 O)", "atoms_within_3.5_Å_of_the_moving_O_xyz": "O 0.00 0.00 0.00; Zn -1.83 -0.68 -0.68; Zn 0.96 -1.57 -0.97; In -0.61 1.68 1.16; In 2.17 1.17 -0.38; In 0.89 -0.61 2.28; O 1.55 1.34 1.61; O -2.35 1.25 -0.08; O 1.82 -1.85 0.82; O -0.75 -2.45 -1.20; O 2.16 -0.32 -1.91; Zn -0.96 -2.82 0.96; O -0.87 0.54 2.97; O -2.50 -1.65 1.10; O -1.78 0.07 -2.66", "imaginary_wavenumber_cm⁻¹": 81}, "end": {"it_is": "an oxide ion", "its_anions": [{"atom": "O", "its_metals_(and_how_many_O_each_has)": "Zn at 2.03 Å (6 O), Zn at 2.09 Å (5 O), Zn at 2.21 Å (5 O), In at 2.22 Å (6 O), In at 2.27 Å (5 O)", "Bader_charge_e": -1.31}]}, "end_over_the_start_eV": {"r²SCAN": 1.15, "HSE06": 1.25, "DD-PBE0": 1.27, "HISS": 1.51, "HSE06, relaxed": 1.22}, "barrier_eV": {"r²SCAN": 1.32, "HSE06": 1.46, "DD-PBE0": 1.49, "HISS": 1.8, "HSE06, relaxed": 1.43}, "barrier's_range_across_methods": {"eV": 0.48, "percent_of_their_mean": 32}, "zero-point_change_eV": -0.08, "rates": {"100 °C": {"prefactor_THz": 360.0, "log10_of_the_rate_per_second": {"r²SCAN": -3.2, "HSE06": -5.2, "DD-PBE0": -5.5, "HISS": -9.7, "HSE06, relaxed": -4.8}, "range_in_decades": 6.5}, "250 °C": {"prefactor_THz": 270.0, "log10_of_the_rate_per_second": {"r²SCAN": 1.7, "HSE06": 0.4, "DD-PBE0": 0.1, "HISS": -2.9, "HSE06, relaxed": 0.6}, "range_in_decades": 4.7}, "400 °C": {"prefactor_THz": 240.0, "log10_of_the_rate_per_second": {"r²SCAN": 4.5, "HSE06": 3.4, "DD-PBE0": 3.3, "HISS": 0.9, "HSE06, relaxed": 3.7}, "range_in_decades": 3.6}}}], "barriers_of_the_other_hops_that_were_found,_in_r²SCAN_at_the_lower_cutoff_eV": [1.39, 1.52, 1.72, 1.98], "notes": ["r²SCAN's search also met a minimum 0.22 eV under the start, with the defect 7.4 Å away and 9 of the atoms moved by over 0.5 Å.", "In r²SCAN, HSE06 and relaxed HSE06, another charge's lowest form lies under the top of every hop that was found, so it may sooner change its charge. Doing so in place may take more."]}, {"charge": "0", "start": {"it_is": "a peroxide ion", "bonds": ["O–O at 1.487 Å"], "its_anions": [{"atom": "O", "its_metals_(and_how_many_O_each_has)": "Zn at 1.96 Å (5 O), In at 2.22 Å (7 O), In at 2.26 Å (5 O)", "Bader_charge_e": -0.73}, {"atom": "O", "its_metals_(and_how_many_O_each_has)": "Ga at 2.03 Å (6 O), Zn at 2.05 Å (5 O), In at 2.59 Å (7 O)", "Bader_charge_e": -0.71}]}, "other_charges'_lowest_forms,_with_electrons_at_the_conduction_edge": {"−1": {"away_Å": 5.8, "over_this_start,_with_that_move_but_no_barrier_eV": {"r²SCAN": -0.56, "HSE06": -0.54, "DD-PBE0": -0.89, "HISS": -1.04, "HSE06, relaxed": -0.57}}, "−2": {"away_Å": 5.9, "over_this_start,_with_that_move_but_no_barrier_eV": {"r²SCAN": -1.37, "HSE06": -1.7, "DD-PBE0": -2.4, "HISS": -2.64, "HSE06, relaxed": -1.76}}}, "search": "36 relaxations at neighbouring places, 15 NEBs and 18 saddles, some of which may be the same", "hops": [{"hop": "the O–O bond passes to another pair of O", "saddles_on_the_way": 2, "film's_change": {"furthest_move": "O by 1.49 Å", "move_over_0.5_Å": "2 O", "bonds_broken": "1 In–O", "bonds_made": "1 Ga–O"}, "saddle": {"its_unstable_mode_moves_most": "O", "bonds": ["O–O at 1.748 Å"], "its_anions": [{"atom": "O", "its_metals_(and_how_many_O_each_has)": "Ga at 2.11 Å (6 O), In at 2.14 Å (6 O), Zn at 2.22 Å (5 O), In at 2.27 Å (6 O)", "Bader_charge_e": -0.93}, {"atom": "O", "its_metals_(and_how_many_O_each_has)": "Ga at 1.93 Å (6 O), Zn at 2.00 Å (5 O)", "Bader_charge_e": -0.7}], "moving_O's_metals": "Ga at 1.93 Å (6 O), Zn at 2.00 Å (5 O)", "atoms_within_3.5_Å_of_the_moving_O_xyz": "O 0.00 0.00 0.00; O 1.72 -0.29 0.06; Ga 0.95 1.66 0.24; Zn 0.28 -1.98 -0.12; O -2.02 0.54 0.38; In -2.27 -0.35 -1.43; In 1.42 -0.62 2.29; O 1.05 1.41 2.14; O 0.97 2.01 -1.81; O -1.33 -2.25 -1.21; O -1.13 -0.60 2.81; O 0.78 -2.56 1.59; O -0.28 3.14 0.33; O -0.79 0.06 -3.11; Zn -2.26 2.41 0.57; O 1.40 -2.56 -1.72; Zn 1.24 0.68 -3.20", "imaginary_wavenumber_cm⁻¹": 269}, "end": {"it_is": "a peroxide ion", "bonds": ["O–O at 1.492 Å"], "its_anions": [{"atom": "O", "its_metals_(and_how_many_O_each_has)": "Ga at 1.91 Å (5 O), Zn at 1.98 Å (5 O)", "Bader_charge_e": -0.72}, {"atom": "O", "its_metals_(and_how_many_O_each_has)": "In at 2.08 Å (6 O), In at 2.24 Å (6 O), Zn at 2.39 Å (5 O)", "Bader_charge_e": -0.72}]}, "end_over_the_start_eV": {"r²SCAN": 0.74, "HSE06": 0.72, "DD-PBE0": 0.73, "HISS": 0.79, "HSE06, relaxed": 0.73}, "barrier_eV": {"r²SCAN": 1.09, "HSE06": 1.39, "DD-PBE0": 1.42, "HISS": 1.7, "HSE06, relaxed": 1.43}, "barrier's_range_across_methods": {"eV": 0.61, "percent_of_their_mean": 43}, "zero-point_change_eV": -0.06, "rates": {"100 °C": {"prefactor_THz": 64.0, "log10_of_the_rate_per_second": {"r²SCAN": -0.9, "HSE06": -5.0, "DD-PBE0": -5.4, "HISS": -9.1, "HSE06, relaxed": -5.6}, "range_in_decades": 8.2}, "250 °C": {"prefactor_THz": 50.0, "log10_of_the_rate_per_second": {"r²SCAN": 3.2, "HSE06": 0.3, "DD-PBE0": 0.0, "HISS": -2.7, "HSE06, relaxed": -0.1}, "range_in_decades": 5.9}, "400 °C": {"prefactor_THz": 45.0, "log10_of_the_rate_per_second": {"r²SCAN": 5.5, "HSE06": 3.2, "DD-PBE0": 3.0, "HISS": 0.9, "HSE06, relaxed": 2.9}, "range_in_decades": 4.6}}}], "barriers_of_the_other_hops_that_were_found,_in_r²SCAN_at_the_lower_cutoff_eV": [1.2, 1.32, 1.43, 1.46, 1.5, 1.53, 1.67, 1.72], "notes": ["r²SCAN's search also met a minimum 0.35 eV under the start, with the defect 3.1 Å away and 2 of the atoms moved by over 0.5 Å.", "In r²SCAN, HSE06, DD-PBE0, HISS and relaxed HSE06, another charge's lowest form lies under the top of every hop that was found, so it may sooner change its charge in a film that has free electrons. Doing so in place may take more."]}], "note_on_the_runs": "A run of rough relaxations has up to four, with the time of all and the steps of the longest.", "run_times": ["rough r²SCAN relaxations of a search, in our DFT code, 15 runs (169 atoms): 364 to 2,690 s each on 4 vCPUs (AMD EPYC, AMD EPYC 9755, Intel Xeon).", "rough r²SCAN bands, with their saddles and descents, in our DFT code, 35 runs (169 atoms): 217 to 3,141 s each on 4 vCPUs (AMD EPYC, AMD EPYC 9755, Intel Xeon).", "r²SCAN saddle search and single point, in our DFT code, 3 runs (169 atoms): 339 to 480 s each on 8 vCPUs (AMD EPYC, Intel Xeon).", "single points in HSE06, DD-PBE0, HISS, with the search for lower states, in our DFT code, 6 runs (169 atoms): 38 to 49 s each on one H100.", "HSE06 saddle search and single point, in our DFT code, 3 runs (169 atoms): 32 to 55 s each on one H100.", "r²SCAN relaxation and single point, in our DFT code, 3 runs (169 atoms): 276 to 390 s each on 8 vCPUs (AMD EPYC, Intel Xeon).", "HSE06 relaxation and single point, in our DFT code, 3 runs (169 atoms): 22 to 23 s each on one H100.", "the whole cell's rough r²SCAN force constants, by finite differences, in our DFT code, 6 runs (169 atoms): 178 to 206 s each on one H100.", "single points in r²SCAN, HSE06, DD-PBE0, HISS, with the search for lower states, in our DFT code, 2 runs (169 atoms): 45 to 53 s each on one H100."]}